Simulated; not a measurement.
{"series": "Wet etching of Si(OSiH₃)(OH)₂–OSiH₃ by F⁻", "what_changes": "the number of explicit waters", "about": "These values are gathered from the members' own records, and the series may have further members that aren't given here. A pair of members is compared in the methods that have both. The methods disagree on it if two put it in opposite orders, each by more than any stated margin, and it's otherwise too close to tell if one is within that margin. Signs are counted likewise. A percentage is null where the mean size is within the margin. Agreement between methods doesn't show that they're right.", "quantities": [{"quantity": "the free-energy barrier at 25 °C, in kJ/mol, as the largest rise from the separate reactants, their complex or an intermediate", "methods_and_checks": ["Each cluster is a free molecule, whose name gives the bond that breaks after a dash, or as atoms 1 and 2 of its SMILES, and one step's rate isn't a film's etch rate. The functionals' values are def2-TZVPD single points by PySCF 2.15.1, in SMD water unless another continuum is named, on B3LYP-D4's structures, which a learned potential proposed, and with B3LYP-D4's vibrations. Any CCSD(T) is Psi4 1.11's DLPNO, with MP2's correction to the basis limit and ωB97M-V's solvation. The separate reactants are the cluster alone, and the etchant with its waters, each at 1 mol/L but for water, which is pure. Every method's barrier is along the path whose top is the lowest found by ωB97M-V, though it may start from a minimum beside that path, and every method's highest free energy is on that same path, which needn't be the lowest by the other methods. These calculations missed their check against measurements. ωB97M-V's barriers are 13 kJ/mol (17%) off on average for molecules in water, and order 49 of 53 clearly different pairs rightly, but its differences are about as far off as the measured ones are large. Against films' etch rates it's 27 kJ/mol (30%) off for Si, Ge and their compounds, and 44 (54%) too low for metals' oxides. It orders only 24 of 35 clear pairs of films rightly, and wrongly makes nitride faster than silica in dilute HF, and Ge slower than Si in H₂O₂.", {"for": ["no further water molecules", "1 further water molecule"], "about": "The continuum alone hydrates a small ion too weakly, so with few waters the separate reactants lie too high, by tens of kJ/mol where there are none, and the levels above them are too low. The barrier can still be much higher, with so little water to carry a proton or hydrate the group that leaves."}], "members": [{"member": "no further water molecules", "note": "Associative.", "ωB97M-V": 43.1, "PBE0-D3(BJ)": 41.0, "r²SCAN-D4": 40.9, "LC-ωPBE-D3(BJ)": 46.3, "CCSD(T)": 43.7, "ωB97M-V in C-PCM": 39.8}, {"member": "1 further water molecule", "note": "Associative.", "ωB97M-V": 45.7, "PBE0-D3(BJ)": 52.8, "r²SCAN-D4": 46.4, "LC-ωPBE-D3(BJ)": 53.9, "CCSD(T)": 46.5, "ωB97M-V in C-PCM": 47.0}, {"member": "2 further water molecules", "note": "Associative.", "ωB97M-V": 50.7, "PBE0-D3(BJ)": 52.5, "r²SCAN-D4": 44.2, "LC-ωPBE-D3(BJ)": 61.5, "CCSD(T)": 54.0, "ωB97M-V in C-PCM": 44.7}, {"member": "3 further water molecules", "note": "Associative.", "ωB97M-V": 66.3, "PBE0-D3(BJ)": 67.0, "r²SCAN-D4": 54.9, "LC-ωPBE-D3(BJ)": 78.0, "CCSD(T)": 72.0, "ωB97M-V in C-PCM": 56.3}, {"member": "4 further water molecules", "note": "Associative.", "ωB97M-V": 76.8, "PBE0-D3(BJ)": 76.7, "r²SCAN-D4": 65.3, "LC-ωPBE-D3(BJ)": 88.5, "ωB97M-V in C-PCM": 67.6}, {"member": "6 further water molecules", "note": "Associative.", "ωB97M-V": 77.9, "PBE0-D3(BJ)": 72.7, "r²SCAN-D4": 63.7, "LC-ωPBE-D3(BJ)": 88.7, "ωB97M-V in C-PCM": 60.7}], "agreement": {"margin": 4.0, "all methods": {"on_each_member's_sign": {"agree": 6, "disagree": 0}, "on_each_pair's_order": {"agree": 11, "disagree": 0, "too_close_to_tell": 4}}, "PBE0-D3(BJ) against ωB97M-V": {"on_each_member's_sign": {"agree": 6, "disagree": 0}, "on_each_pair's_order": {"agree": 12, "disagree": 0, "too_close_to_tell": 3}, "mean_difference": 0.367, "mean_absolute_difference_as_percent_of_the_mean_size": 4.7, "mean_absolute_difference_in_changes_between_members_as_percent_of_their_mean_size": 26.2}, "r²SCAN-D4 against ωB97M-V": {"on_each_member's_sign": {"agree": 6, "disagree": 0}, "on_each_pair's_order": {"agree": 11, "disagree": 0, "too_close_to_tell": 4}, "mean_difference": -7.52, "mean_absolute_difference_as_percent_of_the_mean_size": 12.9, "mean_absolute_difference_in_changes_between_members_as_percent_of_their_mean_size": 37.9}, "LC-ωPBE-D3(BJ) against ωB97M-V": {"on_each_member's_sign": {"agree": 6, "disagree": 0}, "on_each_pair's_order": {"agree": 13, "disagree": 0, "too_close_to_tell": 2}, "mean_difference": 9.4, "mean_absolute_difference_as_percent_of_the_mean_size": 15.6, "mean_absolute_difference_in_changes_between_members_as_percent_of_their_mean_size": 18.7}, "ωB97M-V in C-PCM against ωB97M-V": {"on_each_member's_sign": {"agree": 6, "disagree": 0}, "on_each_pair's_order": {"agree": 12, "disagree": 0, "too_close_to_tell": 3}, "mean_difference": -7.4, "mean_absolute_difference_as_percent_of_the_mean_size": 13.0, "mean_absolute_difference_in_changes_between_members_as_percent_of_their_mean_size": 40.9}, "CCSD(T) against ωB97M-V": {"on_each_member's_sign": {"agree": 4, "disagree": 0}, "on_each_pair's_order": {"agree": 5, "disagree": 0, "too_close_to_tell": 1}, "mean_difference": 2.6, "mean_absolute_difference_as_percent_of_the_mean_size": 5.1, "mean_absolute_difference_in_changes_between_members_as_percent_of_their_mean_size": 23.9}}}, {"quantity": "the path's highest free energy above the separate reactants at 25 °C, in kJ/mol", "methods_and_checks": ["Each cluster is a free molecule, whose name gives the bond that breaks after a dash, or as atoms 1 and 2 of its SMILES, and one step's rate isn't a film's etch rate. The functionals' values are def2-TZVPD single points by PySCF 2.15.1, in SMD water unless another continuum is named, on B3LYP-D4's structures, which a learned potential proposed, and with B3LYP-D4's vibrations. Any CCSD(T) is Psi4 1.11's DLPNO, with MP2's correction to the basis limit and ωB97M-V's solvation. The separate reactants are the cluster alone, and the etchant with its waters, each at 1 mol/L but for water, which is pure. Every method's barrier is along the path whose top is the lowest found by ωB97M-V, though it may start from a minimum beside that path, and every method's highest free energy is on that same path, which needn't be the lowest by the other methods. These calculations missed their check against measurements. ωB97M-V's barriers are 13 kJ/mol (17%) off on average for molecules in water, and order 49 of 53 clearly different pairs rightly, but its differences are about as far off as the measured ones are large. Against films' etch rates it's 27 kJ/mol (30%) off for Si, Ge and their compounds, and 44 (54%) too low for metals' oxides. It orders only 24 of 35 clear pairs of films rightly, and wrongly makes nitride faster than silica in dilute HF, and Ge slower than Si in H₂O₂.", {"for": ["no further water molecules", "1 further water molecule"], "about": "The continuum alone hydrates a small ion too weakly, so with few waters the separate reactants lie too high, by tens of kJ/mol where there are none, and the levels above them are too low. The barrier can still be much higher, with so little water to carry a proton or hydrate the group that leaves."}], "members": [{"member": "no further water molecules", "ωB97M-V": -10.2, "PBE0-D3(BJ)": -6.9, "r²SCAN-D4": -20.2, "LC-ωPBE-D3(BJ)": 3.2, "CCSD(T)": -11.8, "ωB97M-V in C-PCM": -9.5}, {"member": "1 further water molecule", "ωB97M-V": 28.8, "PBE0-D3(BJ)": 31.3, "r²SCAN-D4": 19.5, "LC-ωPBE-D3(BJ)": 40.3, "CCSD(T)": 29.8, "ωB97M-V in C-PCM": 26.4}, {"member": "2 further water molecules", "ωB97M-V": 50.7, "PBE0-D3(BJ)": 52.5, "r²SCAN-D4": 40.3, "LC-ωPBE-D3(BJ)": 61.5, "CCSD(T)": 54.0, "ωB97M-V in C-PCM": 44.7}, {"member": "3 further water molecules", "ωB97M-V": 66.3, "PBE0-D3(BJ)": 67.0, "r²SCAN-D4": 54.9, "LC-ωPBE-D3(BJ)": 78.0, "CCSD(T)": 72.0, "ωB97M-V in C-PCM": 56.3}, {"member": "4 further water molecules", "ωB97M-V": 76.8, "PBE0-D3(BJ)": 76.7, "r²SCAN-D4": 65.3, "LC-ωPBE-D3(BJ)": 88.5, "ωB97M-V in C-PCM": 67.6}, {"member": "6 further water molecules", "ωB97M-V": 77.9, "PBE0-D3(BJ)": 72.7, "r²SCAN-D4": 63.7, "LC-ωPBE-D3(BJ)": 88.7, "ωB97M-V in C-PCM": 60.7}], "agreement": {"margin": 4.0, "all methods": {"on_each_member's_sign": {"agree": 5, "disagree": 0, "too_close_to_tell": 1}, "on_each_pair's_order": {"agree": 14, "disagree": 0, "too_close_to_tell": 1}}, "PBE0-D3(BJ) against ωB97M-V": {"on_each_member's_sign": {"agree": 6, "disagree": 0}, "on_each_pair's_order": {"agree": 14, "disagree": 0, "too_close_to_tell": 1}, "mean_difference": 0.5, "mean_absolute_difference_as_percent_of_the_mean_size": 4.4, "mean_absolute_difference_in_changes_between_members_as_percent_of_their_mean_size": 8.6}, "r²SCAN-D4 against ωB97M-V": {"on_each_member's_sign": {"agree": 6, "disagree": 0}, "on_each_pair's_order": {"agree": 14, "disagree": 0, "too_close_to_tell": 1}, "mean_difference": -11.1, "mean_absolute_difference_as_percent_of_the_mean_size": 21.5, "mean_absolute_difference_in_changes_between_members_as_percent_of_their_mean_size": 5.0}, "LC-ωPBE-D3(BJ) against ωB97M-V": {"on_each_member's_sign": {"agree": 5, "disagree": 0, "too_close_to_tell": 1}, "on_each_pair's_order": {"agree": 14, "disagree": 0, "too_close_to_tell": 1}, "mean_difference": 11.6, "mean_absolute_difference_as_percent_of_the_mean_size": 22.5, "mean_absolute_difference_in_changes_between_members_as_percent_of_their_mean_size": 2.6}, "ωB97M-V in C-PCM against ωB97M-V": {"on_each_member's_sign": {"agree": 6, "disagree": 0}, "on_each_pair's_order": {"agree": 14, "disagree": 0, "too_close_to_tell": 1}, "mean_difference": -7.35, "mean_absolute_difference_as_percent_of_the_mean_size": 14.6, "mean_absolute_difference_in_changes_between_members_as_percent_of_their_mean_size": 19.2}, "CCSD(T) against ωB97M-V": {"on_each_member's_sign": {"agree": 4, "disagree": 0}, "on_each_pair's_order": {"agree": 6, "disagree": 0}, "mean_difference": 2.1, "mean_absolute_difference_as_percent_of_the_mean_size": 7.4, "mean_absolute_difference_in_changes_between_members_as_percent_of_their_mean_size": 9.6}}}]}